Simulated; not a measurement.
{"material": "I222 Ag₂BaSnS₄(001) on F-43m YPtSb(110)", "family": "junctions of semiconductors and insulators", "design": {"substrate": "YPtSb", "film": "Ag2BaSnS4", "fit": 1}, "method": "One abrupt interface between two stoichiometric slabs in vacuum, at 0 K, with the film strained to the substrate. Indices are on the axes of each space group's standard setting. Each crystal was relaxed beforehand in r²SCAN+rVV10 in VASP. The learned potential PET-MAD ranked its faces and endings, and with D3 chose the arrangement, and but for magnetic metals and some other magnets set the film's thinning and inner displacements and each slab's far face, which DFT holds as they are. r²SCAN+rVV10 in our DFT code (PAW, 480 eV, dipole correction) relaxed up to 6 Å on each side of the interface, and the same atoms of each slab alone, for up to three pairs of endings. The values are those of the pair with the highest work of separation less the cost of its two cuts, which is the potential's less what the bare slabs gain in DFT. Band edges are those of the unstrained bulk crystals in HSE06, plus any spin–orbit shift from r²SCAN in VASP, lined up by the atoms' potentials in each slab's middle, and followed to the interface along any field there.", "check_against_measurements": {"summary": "The valence offsets were compared with published measurements on 103 pairs, whatever face was measured, and the conduction offsets on 40, many of them derived from measured gaps. They were 0.91 and 0.93 eV off (root mean square). Half of the valence offsets were within 0.38 eV, but 19 missed by over 1 eV, and the worst by 3.9 eV. Sorted afterwards, those with a face that is said to be made neutral by a partly filled plane, or with a warning of a field, did no better than predicting no change, and those with a gap of over 6 eV were about 1.2 eV off. The work and the dipole are unchecked. About a fifth of the library was added after this comparison: most of its magnets, ordered alloys and semimetals, every crystal of over 24 atoms, and those with Pr, Nd or a noble gas.", "properties": {"valence offset": {"bar": "missed, with a mean error in a change of 0.92 eV, against a bar of 0.35 and 1.76 for predicting no change", "least_change_taken_as_resolved": "0.95 eV"}, "conduction offset": {"bar": "missed, with a mean error in a change of 0.70 eV, against a bar of 0.35 and 1.42 for predicting no change", "least_change_taken_as_resolved": "0.95 eV"}}}, "known_limit": "Our DFT code often warns that a k-mesh, which is shifted off Γ, lacks the crystal's symmetry. For 107 bulk crystals with that warning, the HSE06 gaps were within 0.1 eV of VASP's. Its effect on the slabs is untested.", "warnings": ["Nothing tests how far the two crystals would react in time, or whether this interface could be grown. Other faces, endings or oxygen contents can give very different values."], "caution": "Some of these results are doubtful; see the notes after them.", "substrate": {"formula": "YPtSb", "space_group": "F-43m", "lattice_lengths_A": [6.566, 6.566, 6.566], "face": "(110)", "cells_in_the_ending": 1, "outer_planes_before_relaxing": "YPtSb, YPtSb at 2.3 Å", "on_the_relaxed_bare_face": "each element's outermost atom lies at a depth of 0.0 Å for Sb, 0.1 Å for Y and 0.3 Å for Pt", "hse06_gap_eV": 0.64, "r2scan_rvv10_gap_without_spin_orbit_coupling_eV": 0.53, "spin_orbit_coupling_included": true, "bare_ionisation_energy_eV": 3.65, "bare_electron_affinity_eV": 3.0}, "film": {"formula": "Ag2BaSnS4", "space_group": "I222", "lattice_lengths_A": [6.845, 7.15, 8.089], "face": "(001)", "cells_in_the_ending": 1, "outer_planes_before_relaxing": "AgS₂, BaSn at 1.5 Å, AgS₂ at 3.0 Å", "on_the_relaxed_bare_face": "each element's outermost atom lies at a depth of 0.0 Å for S, 0.0 Å for Ag, 1.3 Å for Sn and 1.6 Å for Ba", "note": "The lattice lengths are the unstrained crystal's, and the bare levels the strained film's.", "hse06_gap_eV": 1.32, "r2scan_rvv10_gap_without_spin_orbit_coupling_eV": 0.72, "spin_orbit_coupling_included": true, "bare_ionisation_energy_eV": 5.26, "bare_electron_affinity_eV": 3.93}, "fit": "2 cells of Ag₂BaSnS₄(001) on 3 of YPtSb(110), with [100] along [001], in 91.4 Å² and 186 atoms; the film is strained by −2.6% and −4.1% in the plane and +4.7% along its normal", "values": {"valence_offset_eV": -0.56, "conduction_offset_eV": 0.12, "work_of_separation_J_per_m2": 1.36, "shortest_distance_across_A": 2.54, "interface_dipole_eV": 1.05, "alignment": "between types I and II, as the two conduction edges are nearly level"}, "standard_errors": {}, "definitions": {"valence_offset_eV": "The film's valence edge less the substrate's.", "conduction_offset_eV": "The film's conduction edge less the substrate's.", "work_of_separation_J_per_m2": "The energy to part the interface into two relaxed slabs, with the film still strained.", "shortest_distance_across_A": "The shortest distance between an atom of the substrate and one of the film.", "interface_dipole_eV": "How far joining raises the film's levels against the substrate's, from where a common vacuum level puts them."}, "search": ["the learned potential PET-MAD, with D3's dispersion, relaxed 32 placings, and has a work of separation of 1.30 J/m² for this one", "YPtSb ends, before relaxing and in one cell of its face, in YPtSb, YPtSb at 2.3 Å", "Ag₂BaSnS₄ ends, before relaxing and in one cell of its face, in AgS₂, BaSn at 1.5 Å, AgS₂ at 3.0 Å", "Ag₂BaSnS₄ is chiral, and the search may have laid it in either hand"], "other_endings": [], "bonding": "shortest distance across 2.54 Å (S–Pt, the film's atom first); contacts within 1.17 times their covalent radii and 0.7 Å of both atoms' shortest: S–Pt 2.2 per nm² at 2.54 Å, S–Y 6.6 per nm² at 2.66–2.83 Å, Ag–Sb 3.3 per nm² at 2.70–3.01 Å, Ag–Pt 2.2 per nm² at 2.81–2.93 Å", "structure": {"cell_A": [[0.0, 6.566, 0.0], [-13.928, 0.0, 0.0], [0.0, 0.0, 60.48]], "symbols": "Y Pt Sb Y Pt Sb Y Pt Sb Y Pt Sb Y Pt Sb Y Pt Sb Y Pt Sb Y Pt Sb Y Pt Sb Y Pt Sb Y Pt Sb Y Pt Sb Y Pt Sb Y Pt Sb Y Pt Sb Y Pt Sb Y Pt Sb Y Pt Sb Y Pt Sb Y Pt Sb Y Pt Sb Y Pt Sb Y Pt Sb Y Pt Sb Y Pt Sb Y Pt Sb Y Pt Sb Y Pt Sb Y Pt Sb Y Pt Sb Ag S S Ba Sn S S Ag Ag S S Ba Sn S S Ag Ag S S Ba Sn S S Ag Ag S S Ba Sn S S Ag Ag S S Ba Sn S S Ag Ag S S Ba Sn S S Ag Ag S S Ba Sn S S Ag Ag S S Ba Sn S S Ag Ag S S Ba Sn S S Ag Ag S S Ba Sn S S Ag Ag S S Ba Sn S S Ag Ag S S Ba Sn S S Ag", "substrate_atoms": 90, "positions_from_the_learned_potential_A": [[-6.96, 3.27, 6.75], [-9.28, 4.96, 6.95], [-6.96, 6.56, 6.65], [-9.28, 0.02, 9.08], [-6.97, 1.68, 9.06], [-9.29, 3.27, 9.08], [-6.96, 3.28, 11.39], [-9.28, 4.92, 11.39], [-6.96, 0.0, 11.39], [-9.28, 6.57, 13.72], [-6.96, 1.64, 13.72], [-9.28, 3.28, 13.72], [-6.96, 3.28, 16.04], [-9.28, 4.92, 16.04], [-6.96, 0.0, 16.04], [-9.28, 0.0, 18.36], [-6.96, 1.64, 18.36], [-9.28, 3.28, 18.36], [-6.96, 3.28, 20.68], [-9.28, 4.92, 20.68], [-6.96, 6.57, 20.68], [-9.28, 0.0, 23.0], [-6.96, 1.64, 23.0], [-9.28, 3.28, 23.0], [-6.94, 3.34, 25.23], [-9.29, 4.94, 25.35], [-6.96, 0.01, 25.3], [-9.16, 6.35, 27.85], [-6.94, 1.62, 27.46], [-9.2, 3.05, 27.46], [-2.32, 3.27, 6.75], [-4.64, 4.96, 6.95], [-2.32, 6.56, 6.65], [-4.64, 0.02, 9.08], [-2.32, 1.68, 9.06], [-4.64, 3.27, 9.08], [-2.32, 3.28, 11.39], [-4.64, 4.92, 11.39], [-2.32, 0.0, 11.39], [-4.64, 6.57, 13.72], [-2.32, 1.64, 13.72], [-4.64, 3.28, 13.72], [-2.32, 3.28, 16.04], [-4.64, 4.92, 16.04], [-2.32, 0.0, 16.04], [-4.64, 0.0, 18.36], [-2.32, 1.64, 18.36], [-4.64, 3.28, 18.36], [-2.32, 3.28, 20.68], [-4.64, 4.92, 20.68], [-2.32, 6.57, 20.68], [-4.64, 0.0, 23.0], [-2.32, 1.64, 23.0], [-4.64, 3.28, 23.0], [-2.34, 3.33, 25.28], [-4.63, 5.02, 25.37], [-2.31, 0.02, 25.33], [-4.53, 6.4, 27.88], [-2.33, 1.75, 27.48], [-4.77, 3.2, 27.5], [-11.6, 3.27, 6.75], [-13.93, 4.96, 6.95], [-11.61, 6.56, 6.65], [-13.93, 0.02, 9.08], [-11.61, 1.68, 9.06], [-0.0, 3.27, 9.08], [-11.61, 3.28, 11.39], [0.0, 4.92, 11.39], [-11.61, 0.0, 11.39], [0.0, 6.57, 13.72], [-11.61, 1.64, 13.72], [0.0, 3.28, 13.72], [-11.61, 3.28, 16.04], [0.0, 4.92, 16.04], [-11.61, 0.0, 16.04], [0.0, 0.0, 18.36], [-11.61, 1.64, 18.36], [0.0, 3.28, 18.36], [-11.61, 3.28, 20.68], [0.0, 4.92, 20.68], [-11.61, 6.57, 20.68], [0.0, 0.0, 23.0], [-11.61, 1.64, 23.0], [0.0, 3.28, 23.0], [-11.61, 3.26, 25.31], [-0.02, 5.0, 25.38], [-11.6, 6.53, 25.37], [-0.13, 6.5, 27.89], [-11.57, 1.49, 27.56], [-0.04, 3.3, 27.57], [-7.04, 0.4, 53.78], [-5.6, 5.09, 53.82], [-1.52, 2.27, 53.83], [-3.55, 0.39, 52.19], [-0.07, 3.68, 52.53], [-1.46, 4.93, 51.0], [-5.65, 2.41, 51.01], [-7.04, 0.4, 50.72], [-3.56, 3.67, 49.76], [-2.13, 1.7, 49.51], [-4.98, 5.65, 49.52], [-7.04, 3.67, 48.13], [-3.55, 0.39, 48.12], [-4.96, 1.7, 46.71], [-2.15, 5.64, 46.71], [-3.56, 3.67, 46.56], [-7.04, 0.39, 45.45], [-5.62, 4.98, 45.3], [-1.48, 2.37, 45.3], [-3.55, 0.39, 43.89], [-7.04, 3.67, 43.89], [-1.48, 4.98, 42.47], [-5.63, 2.36, 42.48], [-7.04, 0.39, 42.32], [-3.56, 3.67, 41.22], [-2.14, 1.69, 41.07], [-4.97, 5.65, 41.07], [-7.04, 3.67, 39.65], [-3.55, 0.39, 39.65], [-4.96, 1.7, 38.24], [-2.15, 5.64, 38.24], [-3.56, 3.67, 38.09], [-0.07, 0.39, 36.98], [-5.62, 4.98, 36.83], [-1.48, 2.37, 36.83], [-3.55, 0.39, 35.42], [-7.04, 3.67, 35.42], [-1.56, 4.95, 34.06], [-5.66, 2.38, 33.94], [-6.95, 0.35, 33.4], [-3.57, 3.65, 32.68], [-2.1, 1.65, 32.69], [-4.88, 5.65, 32.33], [-6.98, 3.65, 30.77], [-3.7, 0.86, 30.99], [-6.81, 0.02, 29.32], [-2.23, 5.77, 29.63], [-3.22, 3.38, 29.73], [-0.08, 0.4, 53.78], [-12.56, 5.09, 53.82], [-8.48, 2.27, 53.83], [-10.52, 0.39, 52.19], [-7.04, 3.68, 52.53], [-8.42, 4.93, 51.0], [-12.61, 2.41, 51.01], [-0.08, 0.4, 50.72], [-10.52, 3.67, 49.76], [-9.09, 1.7, 49.51], [-11.95, 5.65, 49.52], [-0.07, 3.67, 48.13], [-10.52, 0.39, 48.12], [-11.93, 1.7, 46.71], [-9.11, 5.64, 46.71], [-10.52, 3.67, 46.56], [-0.07, 0.39, 45.45], [-12.59, 4.98, 45.3], [-8.45, 2.37, 45.3], [-10.52, 0.39, 43.89], [-0.07, 3.67, 43.89], [-8.45, 4.98, 42.47], [-12.59, 2.36, 42.48], [-0.08, 0.39, 42.32], [-10.52, 3.67, 41.22], [-9.11, 1.69, 41.07], [-11.93, 5.65, 41.07], [-0.07, 3.67, 39.65], [-10.52, 0.39, 39.65], [-11.93, 1.7, 38.24], [-9.11, 5.64, 38.24], [-10.52, 3.67, 38.09], [-7.04, 0.39, 36.98], [-12.59, 4.98, 36.83], [-8.45, 2.37, 36.83], [-10.52, 0.39, 35.42], [-0.07, 3.67, 35.42], [-8.42, 5.03, 34.03], [-12.58, 2.34, 34.03], [-0.16, 0.4, 33.96], [-10.38, 3.64, 33.06], [-9.14, 1.65, 32.32], [-12.03, 5.55, 32.98], [-0.13, 3.7, 31.44], [-10.81, 0.24, 31.37], [-12.45, 1.2, 29.86], [-9.86, 5.0, 30.11], [-11.68, 3.97, 28.85]], "relaxed_positions_A": [[-6.96, 3.27, 6.75], [-9.28, 4.96, 6.95], [-6.96, 6.56, 6.65], [-9.28, 0.02, 9.08], [-6.97, 1.68, 9.06], [-9.29, 3.27, 9.08], [-6.96, 3.28, 11.39], [-9.28, 4.92, 11.39], [-6.96, 0.0, 11.39], [-9.28, 6.57, 13.72], [-6.96, 1.64, 13.72], [-9.28, 3.28, 13.72], [-6.96, 3.28, 16.04], [-9.28, 4.92, 16.04], [-6.96, 0.0, 16.04], [-9.28, 0.0, 18.36], [-6.96, 1.64, 18.36], [-9.28, 3.28, 18.36], [-6.96, 3.28, 20.68], [-9.28, 4.92, 20.68], [-6.96, 6.57, 20.68], [-9.28, 0.0, 23.0], [-6.96, 1.64, 23.0], [-9.28, 3.28, 23.0], [-6.95, 3.33, 25.26], [-9.29, 4.92, 25.33], [-6.96, 0.0, 25.3], [-9.17, 6.32, 27.86], [-6.93, 1.62, 27.44], [-9.21, 3.0, 27.47], [-2.32, 3.27, 6.75], [-4.64, 4.96, 6.95], [-2.32, 6.56, 6.65], [-4.64, 0.02, 9.08], [-2.32, 1.68, 9.06], [-4.64, 3.27, 9.08], [-2.32, 3.28, 11.39], [-4.64, 4.92, 11.39], [-2.32, 0.0, 11.39], [-4.64, 6.57, 13.72], [-2.32, 1.64, 13.72], [-4.64, 3.28, 13.72], [-2.32, 3.28, 16.04], [-4.64, 4.92, 16.04], [-2.32, 0.0, 16.04], [-4.64, 0.0, 18.36], [-2.32, 1.64, 18.36], [-4.64, 3.28, 18.36], [-2.32, 3.28, 20.68], [-4.64, 4.92, 20.68], [-2.32, 6.57, 20.68], [-4.64, 0.0, 23.0], [-2.32, 1.64, 23.0], [-4.64, 3.28, 23.0], [-2.33, 3.3, 25.32], [-4.63, 4.98, 25.33], [-2.31, 0.01, 25.34], [-4.57, 6.35, 27.86], [-2.34, 1.69, 27.52], [-4.74, 3.13, 27.53], [-11.6, 3.27, 6.75], [-13.93, 4.96, 6.95], [-11.61, 6.56, 6.65], [-13.93, 0.02, 9.08], [-11.61, 1.68, 9.06], [-0.0, 3.27, 9.08], [-11.61, 3.28, 11.39], [0.0, 4.92, 11.39], [-11.61, 0.0, 11.39], [0.0, 6.57, 13.72], [-11.61, 1.64, 13.72], [0.0, 3.28, 13.72], [-11.61, 3.28, 16.04], [0.0, 4.92, 16.04], [-11.61, 0.0, 16.04], [0.0, 0.0, 18.36], [-11.61, 1.64, 18.36], [0.0, 3.28, 18.36], [-11.61, 3.28, 20.68], [0.0, 4.92, 20.68], [-11.61, 6.57, 20.68], [0.0, 0.0, 23.0], [-11.61, 1.64, 23.0], [0.0, 3.28, 23.0], [-11.61, 3.26, 25.33], [-0.01, 4.98, 25.34], [-11.6, 6.52, 25.37], [-0.05, 6.48, 27.86], [-11.55, 1.51, 27.53], [-0.06, 3.26, 27.58], [-7.02, 0.42, 53.77], [-5.58, 5.11, 53.81], [-1.5, 2.29, 53.82], [-3.53, 0.41, 52.18], [-0.05, 3.7, 52.52], [-1.44, 4.96, 50.99], [-5.63, 2.43, 51.0], [-7.02, 0.42, 50.71], [-3.54, 3.69, 49.75], [-2.11, 1.72, 49.5], [-4.96, 5.67, 49.5], [-7.01, 3.69, 48.12], [-3.53, 0.41, 48.11], [-4.94, 1.72, 46.7], [-2.12, 5.66, 46.7], [-3.54, 3.69, 46.55], [-7.02, 0.41, 45.44], [-5.6, 5.0, 45.29], [-1.46, 2.39, 45.29], [-3.53, 0.41, 43.88], [-7.01, 3.69, 43.88], [-1.46, 5.0, 42.46], [-5.61, 2.38, 42.47], [-7.02, 0.41, 42.31], [-3.53, 3.69, 41.21], [-2.12, 1.71, 41.06], [-4.94, 5.67, 41.06], [-7.01, 3.69, 39.64], [-3.53, 0.41, 39.64], [-4.94, 1.72, 38.23], [-2.12, 5.66, 38.23], [-3.54, 3.69, 38.08], [-0.05, 0.41, 36.97], [-5.6, 5.0, 36.82], [-1.46, 2.39, 36.82], [-3.53, 0.41, 35.41], [-7.01, 3.69, 35.41], [-1.56, 4.96, 34.06], [-5.65, 2.39, 33.92], [-6.94, 0.35, 33.54], [-3.51, 3.68, 32.59], [-2.1, 1.68, 32.56], [-4.86, 5.65, 32.39], [-6.97, 3.71, 30.91], [-3.88, 0.93, 30.99], [-6.84, -0.17, 29.24], [-2.28, 6.0, 29.49], [-3.09, 3.56, 29.64], [-0.06, 0.42, 53.77], [-12.54, 5.11, 53.81], [-8.46, 2.29, 53.82], [-10.49, 0.41, 52.18], [-7.02, 3.7, 52.52], [-8.4, 4.96, 50.99], [-12.59, 2.43, 51.0], [-0.06, 0.42, 50.71], [-10.5, 3.69, 49.75], [-9.07, 1.72, 49.5], [-11.92, 5.67, 49.5], [-0.05, 3.69, 48.12], [-10.5, 0.41, 48.11], [-11.91, 1.72, 46.7], [-9.09, 5.66, 46.7], [-10.5, 3.69, 46.55], [-0.05, 0.41, 45.44], [-12.57, 5.0, 45.29], [-8.43, 2.39, 45.29], [-10.5, 0.41, 43.88], [-0.05, 3.69, 43.88], [-8.42, 5.0, 42.46], [-12.57, 2.38, 42.47], [-0.06, 0.41, 42.31], [-10.5, 3.69, 41.21], [-9.08, 1.71, 41.06], [-11.91, 5.67, 41.06], [-0.05, 3.69, 39.64], [-10.5, 0.41, 39.64], [-11.91, 1.72, 38.23], [-9.09, 5.66, 38.23], [-10.5, 3.69, 38.08], [-7.02, 0.41, 36.97], [-12.57, 5.0, 36.82], [-8.43, 2.39, 36.82], [-10.5, 0.41, 35.41], [-0.05, 3.69, 35.41], [-8.41, 5.01, 33.98], [-12.58, 2.33, 34.02], [-0.19, 0.41, 33.9], [-10.39, 3.59, 33.05], [-9.13, 1.61, 32.3], [-11.99, 5.54, 33.02], [-0.07, 3.73, 31.43], [-10.84, 0.24, 31.37], [-12.47, 1.21, 29.88], [-9.91, 4.97, 30.11], [-11.7, 4.01, 28.81]], "largest_force_eV_per_A": 0.033}, "notes_on_the_results": {"warnings": ["The joined cell has rearranged, moving an atom of S in Ag₂BaSnS₄ by 2.7 Å, and another search could end elsewhere.", "The crystals have begun to react or mix, and the values include that. These atoms have lost at least half of their shortest bonds to their own crystal, and are bonded to the other: 1 S of Ag₂BaSnS₄ (from Ag to Pt) and 1 Ag of Ag₂BaSnS₄ (from S to Sb)."]}, "run_times": ["structure search with the learned potential PET-MAD and D3 (186 atoms): 284 s on 16 vCPUs (AMD EPYC).", "r²SCAN+rVV10 potentials and edges of a bulk crystal in our DFT code, 2 runs (3 to 8 atoms): 6 to 7 s each on 16 vCPUs (AMD EPYC).", "HSE06 band edges of a bulk crystal in our DFT code, 2 runs (3 to 8 atoms): 9 s each on 16 vCPUs (AMD EPYC).", "r²SCAN+rVV10 relaxation of a slab in our DFT code, 3 runs (90 to 186 atoms): 72 to 1,367 s each on 16 vCPUs (AMD EPYC).", "r²SCAN+rVV10 single point of a slab in our DFT code, 3 runs (90 to 186 atoms): 77 to 545 s each on 16 vCPUs (AMD EPYC)."]}